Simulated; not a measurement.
{"property": "local vibrational modes of a defect", "host": "bixbyite In₂O₃", "formula": "In2O3", "defect": "C on a site of O paired with Ga on a site of In", "symbol": "C_O–Ga_In", "charge": "+2", "space_group_of_the_host": "Ia-3", "series": ["Local modes of C on a site of O paired with another defect, in bixbyite In₂O₃", "Local modes of C_O–Ga_In in bixbyite In₂O₃, by charge", "Local modes of C_O–Ga_In(+2) across hosts"], "method": "Every value is calculated by DFT, and not measured, in the plane-wave PAW program VASP 6.6.1, and is in the meta-GGA r²SCAN unless it's under another method's name. The cell has 80 sites, on the lattice of r²SCAN in our DFT code, with one mean-value k-point, a cutoff of 500 eV and the PAW files C_GW_new, Ga_d_GW, In_d and O_GW_new. Its charge has a uniform background, and its forces no correction for that. Each run began with a rough one in PBEsol, from neutral atoms, whose mismatch in charge can set off a BRMIX warning there. The form and spin that it starts from were the lowest at this charge in HSE06, in a search of many sites, shapes and spins in our DFT code, on an earlier build, in which this charge is stable for some Fermi levels. That leaves out states whose carrier spreads into the host's bands. Such a search misses a lower form in about 4% of cases. r²SCAN relaxed that start, and moved the light atom (C#1) by ±0.02 Å along three axes. The other force constants began as the perfect supercell's in r²SCAN, with guessed springs for new bonds. Those that a local mode needs were then calculated, by further moves along it, until at least 95% of it lay along calculated moves. That analysis is by our own code. To compare methods, the screened hybrid HSE06 and the GGAs PBEsol and RPBE were each set to relax the defect in that cell, and to move it there along the highest of those modes, up to three (only the highest of a degenerate set), allowing for a small change in their shape. All keep that one lattice. Each method's own would change its values. There is no dispersion term, spin–orbit coupling, temperature or zero-point expansion of the lattice.", "lab_check": "For modes of heavier atoms, r²SCAN passed a check against 45 measured lines in semiconductors, with none in an oxide. It found no mode for one. Its harmonic values of the rest were 2.0% off on average and 9% at worst, and its changes between defects in one host were 8% off, with the right sign in 269 of the 270 that were over 3%. HSE06 was about 2% off, and PBEsol and RPBE 3 to 4% too low. Over both H and heavier atoms, 45 isotope shifts were 4.6% off. Most of the measured lines were read in abstracts, reviews and tables, and no mode in a gap of the host's bands was among them.", "known_error": "In 95 defects in oxides, nitrides and other crystals with wide gaps, a cell of about twice this size changed local modes by 0.5% on average and 2.6% at most, but for one that relaxed otherwise. A 2×2×2 k-mesh changed those of about 120 defects by 0.2% on average and 3% at most. Harder PAW files at 950 eV changed 115 defects' modes by 0.5% on average and 7% at most. Moving every atom changed three defects' by at most 0.2%. A mode near a band's edge can count as local in one cell and not in another, and one can be missed if it's weakly localised, above all in a gap, or if it lies mostly on a displaced neighbour. Under 1,000 cm⁻¹ HSE06's values, which come from its forces, are now and then rough. ", "definitions": "A local mode here lies outside the perfect crystal's phonon bands (over 1% above their top, or in a gap and 2.5% clear of them), and has at least 30% of its kinetic energy on the light atoms and their neighbours. The defect's other atoms may have modes of their own, which are given apart, and only where they were calculated and lie over 2% above the bands. The point group is that of the atoms within about 3 Å of the defect, to 0.05 Å. Modes that it makes degenerate are given as one, at their mean, since the cell's shape and its k-points can split them, and can lower the point group too. Wavenumbers are harmonic unless they're called anharmonic, and are for each element's commonest isotope. Whether a mode shows in infrared absorption or Raman scattering isn't calculated. A light atom's force constants and own wavenumbers are with every other atom held, along its three principal axes, and aren't lines of a spectrum. Its quartiles are those of the wavenumbers among which its kinetic energy along that axis is shared once all atoms move. Inside the host's bands these are rough, since they rest mostly on the perfect crystal's force constants, and are no sharp lines. A small v is a vacancy.", "notes": ["The perfect host's force constants were calculated with the PAW file In_d_GW in place of In_d."], "structure_in_r²SCAN": {"shape": "One C lies between the sites, with 2 O at 1.27 Å and 1 Ga at 1.90 Å. One Ga lies 0.73 Å from a 6-fold site of In, with 3 O at 1.87 to 1.89 Å and 1 C at 1.90 Å. A 4-fold site of O is empty, 2.82 Å from the C and 2.34 Å from the Ga. Those two atoms are 1.90 Å apart.", "point_group": "C1", "atoms_Å": {"C#1": "0.000 0.000 0.000", "O#2": "0.774 0.807 0.612", "O#3": "-0.703 -0.888 0.585", "Ga#4": "-0.208 0.247 -1.872"}, "largest_force_left_eV/Å": 0.01}, "electrons_in_r²SCAN": {"net_spin_μB": 0, "least_gap_within_one_spin_at_the_k_point_eV": 1.02, "energies_of_other_net_spins_above_it_unrelaxed_eV": {"2 μB": 0.84}}, "top_of_the_host's_phonon_bands_in_r²SCAN": "628 cm⁻¹, from the force constants of a perfect cell of 160 sites. Those lack the long-range field of the longest longitudinal optical waves, which may lie higher, or in a gap. Without that field a gap among the optical bands can also close, and a mode in it then isn't listed.", "local_modes": [{"r²SCAN_wavenumber_cm⁻¹": 1432, "degeneracy": 1, "lies": "128% above the host's phonon bands", "motion": "C#1 moves to and fro between O#2 and O#3, lengthening one distance as it shortens the other: an asymmetric stretch.", "shares_of_its_kinetic_energy": {"C#1": 0.68, "O#2": 0.16, "O#3": 0.15}, "moves_for_a_longest_of_1": {"C#1": "-0.66 -0.75 -0.02", "O#2": "0.26 0.26 0.21", "O#3": "0.21 0.28 -0.20"}, "changes_of_bonds_with_those_moves": {"C#1–O#2": 1.31, "C#1–O#3": -1.28}, "direction_of_C#1's_move": "4° from a ⟨110⟩ direction", "isotopes_in_r²SCAN": [{"change": "¹³C in place of ¹²C at C#1", "wavenumber_cm⁻¹": 1393, "shift_cm⁻¹": -38.2}], "by_method_cm⁻¹": {"r²SCAN": 1432, "HSE06": 1490, "PBEsol": 1444, "RPBE": 1411}, "methods'_range_as_%_of_their_mean": 5.5}, {"r²SCAN_wavenumber_cm⁻¹": 1390, "degeneracy": 1, "lies": "121% above the host's phonon bands", "shares_of_its_kinetic_energy": {"C#1": 0.6, "O#3": 0.2, "O#2": 0.19}, "moves_for_a_longest_of_1": {"C#1": "0.08 -0.11 0.99", "O#2": "-0.28 -0.26 -0.31", "O#3": "0.23 0.32 -0.30"}, "changes_of_bonds_with_those_moves": {"C#1–O#2": -0.94, "C#1–O#3": -0.97, "C#1–Ga#4": 1.04}, "direction_of_C#1's_move": "8° from a ⟨100⟩ direction", "isotopes_in_r²SCAN": [{"change": "¹³C in place of ¹²C at C#1", "wavenumber_cm⁻¹": 1357, "shift_cm⁻¹": -32.4}], "by_method_cm⁻¹": {"r²SCAN": 1390, "HSE06": 1438, "PBEsol": 1373, "RPBE": 1353}, "methods'_range_as_%_of_their_mean": 6.1}, {"r²SCAN_wavenumber_cm⁻¹": 802, "degeneracy": 1, "lies": "28% above the host's phonon bands", "motion": "It mainly stretches Ga#4–C#1.", "shares_of_its_kinetic_energy": {"O#3": 0.36, "O#2": 0.35, "C#1": 0.26, "Ga#4": 0.03}, "moves_for_a_longest_of_1": {"C#1": "0.16 -0.15 0.97", "O#2": "0.63 0.77 0.02", "O#3": "-0.66 -0.75 -0.01", "Ga#4": "-0.02 0.02 -0.13"}, "changes_of_bonds_with_those_moves": {"C#1–O#2": 0.41, "C#1–O#3": 0.42, "C#1–Ga#4": 1.12}, "direction_of_C#1's_move": "13° from a ⟨100⟩ direction", "isotopes_in_r²SCAN": [{"change": "¹³C in place of ¹²C at C#1", "wavenumber_cm⁻¹": 793, "shift_cm⁻¹": -8.8}], "by_method_cm⁻¹": {"r²SCAN": 802, "HSE06": 813, "PBEsol": 781, "RPBE": 782}, "methods'_range_as_%_of_their_mean": 4.0}], "modes_above_the_bands_on_the_defect's_other_atoms": [{"r²SCAN_wavenumber_cm⁻¹": 649, "atom_with_the_largest_share": "O (58%), 3.0 Å from the nearest light atom, with Ga at 1.89 Å, In at 2.17 Å, In at 2.18 Å and In at 2.24 Å"}], "light_atoms_in_r²SCAN": [{"atom": "C#1", "neighbours_Å": {"O#2": 1.274, "O#3": 1.275, "Ga#4": 1.9}, "principal_axes": [{"axis": "0.65 0.76 -0.02", "force_constant_eV/Å²": 63.4, "own_wavenumber_cm⁻¹": 1199, "quartiles_cm⁻¹": [410, 1430, 1430]}, {"axis": "-0.12 0.08 -0.99", "force_constant_eV/Å²": 59.5, "own_wavenumber_cm⁻¹": 1161, "quartiles_cm⁻¹": [800, 1390, 1390]}, {"axis": "0.75 -0.65 -0.14", "force_constant_eV/Å²": 8.92, "own_wavenumber_cm⁻¹": 449, "quartiles_cm⁻¹": [410, 490, 510]}]}], "bonds_by_method_Å": {"mean from C#1 to O#2 and O#3": {"r²SCAN": 1.275, "HSE06": 1.267, "PBEsol": 1.276, "RPBE": 1.282}}, "host_crystal": {"primitive_cell_Å": ["5.0785 5.0785 5.0785", "5.0785 -5.0785 -5.0785", "-5.0785 5.0785 -5.0785"], "supercell_matrices": {"80 sites": [[1, 0, 1], [0, 1, 1], [-1, -1, 0]]}}, "run_times": ["r²SCAN relaxation, force constants and local modes, in VASP, in the small cell (80 atoms): 6,482 s on 16 vCPUs (AMD EPYC).", "HSE06 relaxation and displacements, in VASP, in the small cell (80 atoms): 3,369 s on 32 vCPUs (AMD EPYC).", "PBEsol relaxation and displacements, in VASP, in the small cell (80 atoms): 712 s on 16 vCPUs (AMD EPYC).", "RPBE relaxation and displacements, in VASP, in the small cell (80 atoms): 860 s on 16 vCPUs (AMD EPYC).", "r²SCAN single point at another spin, in VASP, in the small cell (80 atoms): 250 s on 16 vCPUs (AMD EPYC)."]}